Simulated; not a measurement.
{"subject": "Diffusion of B along the Σ3 (111)[1-10] symmetric tilt boundary of Cu (fcc)", "series": ["Solutes and the host's own atoms diffusing along the Σ3 (111)[1-10] symmetric tilt boundary of Cu (fcc), in which the moving element changes", "Diffusion of B along grain boundaries of Cu (fcc), in which the boundary changes", "Diffusion of B along the Σ3 (111)[1-10] symmetric tilt boundary of metals, in which the host changes"], "method": "Plane-wave PAW r²SCAN, at a cutoff of 450 eV, with no spin–orbit coupling, zero-point energy, tunnelling or entropy. The periodic cell has 144 sites and one defect, 8.8 Å from its images. Its size is fixed, as are the atoms at its second boundary, 12.4 Å away. The perfect crystal's cell has 108 sites, and meshes that are about as dense. A learned potential proposed the defect's forms and the hops between them, some of several atoms at once, within about 4.5 Å of the boundary. An optimiser of ours then relaxed on r²SCAN's forces the forms that might be lowest, and the forms and saddles of the lowest routes, aiming at 0.03 eV/Å, on 6 k-points and with a Gaussian smearing of 0.25 eV. Those runs had no spin. Hops in which atoms pass from site to site in a ring round the cell were left out. Each relaxed hop was traced from end to end, in steps that move no atom by more than about 1 Å, so a short one may have no points but its ends and its top. No frequencies were calculated. Each energy is a single point on 35 k-points, with a search for lower electronic states, extrapolated from a smearing of 0.15 eV. There the program solves a few k-points and interpolates to the rest, and the search's trials take a coarser mesh. The other methods are such single points on r²SCAN's deciding structures, on 35 k-points, scaled to their own volume of Cu: PBEsol (360 eV, lengths × 0.9964) and RPBE (360 eV, lengths × 1.0269). Lengths, charges and moments are r²SCAN's. A route is a chain of hops that carries B on without end, at least partly along the named direction, and its migration barrier is its highest point over that defect's lowest form. Each activation energy counts from the lowest state in its own cell, so where the boundary binds the mover it can have a higher one than the crystal and still carry more. An activation energy adds the cost of forming that defect from the lowest state of B in the same cell, with the host's atoms taken from or given to the perfect crystal. B was made to travel only as an interstitial.", "known_errors": "In random cases without a gap, a second search, twice as hard and on another potential, changed the easiest direction's value by 0.03 eV on average (2% of the mean value), and by over 0.1 eV in 4 of 32, and the other direction's by 0.02 eV on average (1% of the mean value), and by over 0.1 eV in 3 of 32. In tests, mostly of metals' grain boundaries, a new search in a cell of about twice the area changed the easiest direction's value by 0.15 eV on average (8% of the mean value), and by over 0.1 eV in 7 of 12, and the other direction's by 0.13 eV on average (6% of the mean value), and by over 0.1 eV in 3 of 11. One ordered boundary or interface at 0 K isn't a real one, which is more disordered and has many routes.", "lab_check": "This sort missed its lab check, of activation energies in metals. Differences between guests in one metal were off by 0.41 eV, or 148% of their measured size. Differences between metals' self-diffusion were off by 0.50 eV, or 54% of their measured size. Most guests' measurements are of the triple product, which includes segregation, and were compared with the route's top over the guest in the perfect crystal. The median of three of our higher-energy boundaries stood for a polycrystal. Each was taken in its easiest direction, though a real polycrystal needs the harder ones too.", "clean_boundary": {"method": "r²SCAN", "crystal": "fcc", "sigma": 3, "disorientation_deg": 60.0, "energy_J_m2": 0.024, "excess_volume_A": -0.0, "work_of_separation_J_m2": 3.15, "roomiest_hole_radius_A": 1.79, "roomiest_hole_radius_in_the_bulk_A": 1.79, "repeat_in_coincidence_cells": 1, "found_by": "A search of 3,379 trials on interatomic potentials, ranked by the learned PET-MAD, varied the grains' slide, the boundary's number of atoms and its repeat, at the crystal's composition. r²SCAN relaxed the lowest candidates, and this is the lowest of those that ended soundly, or the simplest that ties with it."}, "in_the_perfect_crystal": [{"defect": "B on a site", "searched": {"PET-MAD": {"starts": 5, "forms": 2}, "r²SCAN": {"forms": 2}}, "forms": [{"form": "A", "B": {"neighbours_A": {"Cu": [2.41, 2.41, 2.43, 2.44, 2.44, 2.46, 2.47, 2.49, 2.49, 2.5, 2.52, 2.53]}, "next_atom_beyond_those_A": 3.53, "Voronoi_volume_A3": 10.6, "from_the_nearest_Cu_site_A": 0.07, "Bader_charge_e": -0.37}, "over_the_lowest_form_eV": {"r²SCAN": 0.0}}], "lowest_form_over_the_lowest_state_of_B_here_eV": {"r²SCAN": 0.14, "PBEsol": 0.09, "RPBE": 0.42}}, {"defect": "B as an interstitial", "searched": {"PET-MAD": {"starts": 19, "forms": 1, "paths": 3}, "r²SCAN": {"forms": 1, "paths": 1}}, "forms": [{"form": "A", "B": {"neighbours_A": {"Cu": [1.94, 1.94, 1.94, 1.94, 1.94, 1.94]}, "next_atom_beyond_those_A": 3.11, "Voronoi_volume_A3": 7.3, "Bader_charge_e": -0.25}, "over_the_lowest_form_eV": {"r²SCAN": 0.0}}], "lowest_form_over_the_lowest_state_of_B_here_eV": {"r²SCAN": 0.0, "PBEsol": 0.0, "RPBE": 0.0}, "main_hops": [{"hop": 1, "between_forms": ["A", "A"], "atoms_that_move_A": [["B", 2.53]], "B_at_the_top": {"neighbours_A": {"Cu": [1.82, 1.82, 2.11, 2.12, 2.12, 2.12]}, "next_atom_beyond_those_A": 2.83, "Voronoi_volume_A3": 8.0, "Bader_charge_e": -0.16}, "top_over_its_two_ends_eV": {"r²SCAN": [0.96, 0.96]}, "top_over_the_lowest_form_eV": {"r²SCAN": 0.96}}], "lowest_route_in_any_direction": {"hops_in_a_repeat": 1, "repeat_A": 2.53, "highest_hop": 1, "migration_barrier_eV": {"r²SCAN": 0.96, "PBEsol": 0.98, "RPBE": 0.88}}}], "at_the_boundary": [{"defect": "B on a site", "searched": {"PET-MAD": {"starts": 15, "forms": 3}, "r²SCAN": {"forms": 3}}, "forms": [{"form": "A", "B": {"height_A": 0.0, "neighbours_A": {"Cu": [2.43, 2.44, 2.45, 2.45, 2.46, 2.46, 2.46, 2.47, 2.47, 2.49, 2.49, 2.5]}, "next_atom_beyond_those_A": 3.58, "Voronoi_volume_A3": 10.6, "from_the_nearest_Cu_site_A": 0.06, "Bader_charge_e": -0.37}, "over_the_lowest_form_eV": {"r²SCAN": 0.0}}, {"form": "B", "B": {"height_A": 2.09, "neighbours_A": {"Cu": [2.39, 2.41, 2.41, 2.41, 2.43, 2.46, 2.48, 2.49, 2.5, 2.52, 2.54, 2.55]}, "next_atom_beyond_those_A": 3.51, "Voronoi_volume_A3": 10.6, "from_the_nearest_Cu_site_A": 0.11, "Bader_charge_e": -0.37}, "over_the_lowest_form_eV": {"r²SCAN": 0.05}}, {"form": "C", "B": {"height_A": 4.07, "neighbours_A": {"Cu": [2.37, 2.38, 2.38, 2.4, 2.46, 2.46, 2.47, 2.49, 2.53, 2.55, 2.56, 2.56]}, "next_atom_beyond_those_A": 3.48, "Voronoi_volume_A3": 10.6, "from_the_nearest_Cu_site_A": 0.11, "Bader_charge_e": -0.36}, "over_the_lowest_form_eV": {"r²SCAN": 0.07}}], "lowest_form_over_the_lowest_state_of_B_here_eV": {"r²SCAN": 0.1, "PBEsol": 0.07, "RPBE": 0.39}}, {"defect": "B as an interstitial", "searched": {"PET-MAD": {"starts": 28, "forms": 2, "paths": 10}, "r²SCAN": {"forms": 2, "paths": 1, "further_tops_looked_at": 1}}, "forms": [{"form": "A", "B": {"height_A": 1.04, "neighbours_A": {"Cu": [1.94, 1.94, 1.94, 1.94, 1.94, 1.94]}, "next_atom_beyond_those_A": 3.09, "Voronoi_volume_A3": 7.3, "Bader_charge_e": -0.25}, "over_the_lowest_form_eV": {"r²SCAN": 0.0}}, {"form": "B", "B": {"height_A": 3.08, "neighbours_A": {"Cu": [1.94, 1.94, 1.94, 1.94, 1.94, 1.94]}, "next_atom_beyond_those_A": 3.09, "Voronoi_volume_A3": 7.3, "Bader_charge_e": -0.24}, "over_the_lowest_form_eV": {"r²SCAN": 0.07}}], "lowest_form_over_the_lowest_state_of_B_here_eV": {"r²SCAN": 0.0, "PBEsol": 0.0, "RPBE": 0.0}, "main_hops": [{"hop": 1, "between_forms": ["A", "A"], "atoms_that_move_A": [["B", 2.55]], "B_at_the_top": {"height_A": 0.98, "neighbours_A": {"Cu": [1.84, 1.84, 2.09, 2.09, 2.1, 2.11]}, "next_atom_beyond_those_A": 2.82, "Voronoi_volume_A3": 8.0, "Bader_charge_e": -0.2}, "top_over_its_two_ends_eV": {"r²SCAN": [0.73, 0.73]}, "top_over_the_lowest_form_eV": {"r²SCAN": 0.73}}], "lowest_route_along_[1-10]": {"hops_in_a_repeat": 1, "repeat_A": {"[1-10]": 2.53, "[11-2]": 0.0}, "highest_hop": 1, "migration_barrier_eV": {"r²SCAN": 0.73, "PBEsol": 0.75, "RPBE": 0.69}}, "lowest_route_along_[11-2]": {"hops_in_a_repeat": 1, "repeat_A": {"[1-10]": 1.26, "[11-2]": 2.19}, "highest_hop": 1, "migration_barrier_eV": {"r²SCAN": 0.73, "PBEsol": 0.75, "RPBE": 0.69}}}], "result": {"in the perfect crystal": {"carried_in_r²SCAN_by": "B as an interstitial", "activation_energy_eV": {"r²SCAN": 0.96, "PBEsol": 0.98, "RPBE": 0.88}}, "along [1-10]": {"carried_in_r²SCAN_by": "B as an interstitial", "activation_energy_eV": {"r²SCAN": 0.73, "PBEsol": 0.75, "RPBE": 0.69}}, "along [11-2]": {"carried_in_r²SCAN_by": "B as an interstitial", "activation_energy_eV": {"r²SCAN": 0.73, "PBEsol": 0.75, "RPBE": 0.69}}, "segregation_energy_eV_negative_if_bound": {"r²SCAN": 0.01, "PBEsol": 0.0, "RPBE": 0.01}, "easiest_direction_less_the_perfect_crystal_eV": {"r²SCAN": -0.23, "PBEsol": -0.23, "RPBE": -0.19}, "with_the_segregation_energy_counted": {"about": "That difference plus the segregation energy is the change in the activation energy of the flux of B, while it's dilute and in equilibrium with the perfect crystal. A strongly bound one soon fills its sites, and then gains less."}, "log10_rates": {"about": "The common logarithm of (kT/h) exp(−E/kT), per second, with that activation energy as E. The prefactor is assumed, and entropies and correlation are left out, so it may be off by a few powers of ten.", "at_100_C": {"easiest direction": {"r²SCAN": 3.0, "PBEsol": 2.8, "RPBE": 3.6, "spread": 0.8}, "perfect crystal": {"r²SCAN": -0.1, "PBEsol": -0.3, "RPBE": 1.0, "spread": 1.3}}, "at_400_C": {"easiest direction": {"r²SCAN": 7.7, "PBEsol": 7.5, "RPBE": 8.0, "spread": 0.5}, "perfect crystal": {"r²SCAN": 6.0, "PBEsol": 5.8, "RPBE": 6.6, "spread": 0.8}}}}, "structures": {"of": "B as an interstitial, at the boundary, relaxed in r²SCAN", "cell_A": [[7.5851, -4.3793, 0.0], [7.5851, 4.3793, 0.0], [0.0, 0.0, 24.7719]], "boundary_at_z_A": 12.39, "symbols": "Cu Cu Cu Cu Cu Cu Cu Cu Cu Cu Cu Cu Cu Cu Cu Cu Cu Cu Cu Cu Cu Cu Cu Cu Cu Cu Cu Cu Cu Cu Cu Cu Cu Cu Cu Cu Cu Cu Cu Cu Cu Cu Cu Cu Cu Cu Cu Cu Cu Cu Cu Cu Cu Cu Cu Cu Cu Cu Cu Cu Cu Cu Cu Cu Cu Cu Cu Cu Cu Cu Cu Cu Cu Cu Cu Cu Cu Cu Cu Cu Cu Cu Cu Cu Cu Cu Cu Cu Cu Cu Cu Cu Cu Cu Cu Cu Cu Cu Cu Cu Cu Cu Cu Cu Cu Cu Cu Cu Cu Cu Cu Cu Cu Cu Cu Cu Cu Cu Cu Cu Cu Cu Cu Cu Cu Cu Cu Cu Cu Cu Cu Cu Cu Cu Cu Cu Cu Cu Cu Cu Cu Cu Cu Cu B", "lowest_form_A": [[1.26, 0.0, 0.0], [3.79, -0.0, 0.0], [5.06, 2.19, 0.0], [5.06, -2.19, 0.0], [6.32, -0.0, 0.0], [7.58, 2.19, 0.0], [7.58, -2.19, 0.0], [8.85, 0.0, 0.0], [10.11, 2.19, 0.0], [10.11, -2.19, 0.0], [11.38, -0.0, 0.0], [13.91, -0.0, 0.0], [1.26, 1.46, 2.06], [2.52, 0.73, 4.11], [1.25, 0.01, 6.17], [1.23, 1.48, 8.21], [2.52, 0.85, 10.22], [1.16, 0.06, 12.51], [2.52, 0.74, 14.52], [1.25, 1.46, 16.55], [1.25, 0.0, 18.61], [2.52, 0.73, 20.66], [1.26, 1.46, 22.71], [3.79, 1.46, 2.06], [5.05, 0.73, 4.12], [3.78, 0.01, 6.17], [3.8, 1.48, 8.21], [5.04, 0.74, 10.32], [3.86, 0.06, 12.5], [5.08, 0.76, 14.51], [3.79, 1.46, 16.55], [3.78, 0.01, 18.61], [5.05, 0.74, 20.66], [3.79, 1.46, 22.71], [5.05, 3.65, 2.06], [6.32, 2.93, 4.12], [5.06, 2.2, 6.17], [5.05, 3.66, 8.24], [6.28, 2.92, 10.31], [5.06, 2.22, 12.4], [6.32, 2.94, 14.47], [5.05, 3.66, 16.53], [5.05, 2.2, 18.6], [6.31, 2.92, 20.66], [5.05, 3.65, 22.71], [5.05, -0.73, 2.06], [6.31, -1.45, 4.11], [5.04, -2.18, 6.17], [5.07, -0.71, 8.21], [6.33, -1.46, 10.31], [5.04, -2.18, 12.39], [6.29, -1.44, 14.47], [5.05, -0.72, 16.55], [5.04, -2.18, 18.6], [6.31, -1.46, 20.66], [5.05, -0.73, 22.71], [6.32, 1.46, 2.06], [7.58, 0.73, 4.12], [6.32, 0.01, 6.17], [6.32, 1.47, 8.25], [7.55, 0.72, 10.31], [6.32, 0.02, 12.4], [7.59, 0.74, 14.47], [6.32, 1.47, 16.54], [6.31, 0.01, 18.6], [7.58, 0.73, 20.66], [6.32, 1.46, 22.71], [7.58, 3.65, 2.06], [8.84, 2.92, 4.11], [7.58, 2.2, 6.17], [7.55, 3.67, 8.21], [8.73, 2.87, 10.22], [7.57, 2.2, 12.39], [8.83, 2.92, 14.52], [7.58, 3.66, 16.55], [7.58, 2.2, 18.6], [8.84, 2.92, 20.66], [7.58, 3.65, 22.71], [7.58, -0.73, 2.06], [8.84, -1.46, 4.12], [7.57, -2.18, 6.17], [7.58, -0.72, 8.24], [8.83, -1.42, 10.31], [7.54, -2.16, 12.4], [8.83, -1.47, 14.47], [7.57, -0.72, 16.53], [7.58, -2.18, 18.6], [8.84, -1.46, 20.66], [7.58, -0.73, 22.71], [8.85, 1.46, 2.06], [10.11, 0.73, 4.12], [8.84, -0.0, 6.17], [8.84, 1.44, 8.21], [10.1, 0.74, 10.32], [8.83, -0.02, 12.4], [10.1, 0.7, 14.51], [8.84, 1.46, 16.55], [8.84, 0.0, 18.6], [10.11, 0.73, 20.66], [8.85, 1.46, 22.71], [10.11, 3.65, 2.06], [11.37, 2.92, 4.11], [10.1, 2.19, 6.17], [10.1, 3.66, 8.22], [11.46, 2.87, 10.22], [10.09, 2.1, 12.5], [11.37, 2.92, 14.51], [10.1, 3.65, 16.56], [10.1, 2.19, 18.61], [11.37, 2.92, 20.66], [10.11, 3.65, 22.71], [10.11, -0.73, 2.06], [11.37, -1.46, 4.12], [10.1, -2.19, 6.17], [10.1, -0.74, 8.25], [11.37, -1.42, 10.31], [10.1, -2.18, 12.39], [11.37, -1.47, 14.47], [10.1, -0.74, 16.54], [10.1, -2.19, 18.6], [11.37, -1.46, 20.66], [10.11, -0.73, 22.71], [11.37, 1.46, 2.06], [12.63, 0.73, 4.11], [11.37, -0.0, 6.17], [11.37, 1.44, 8.21], [12.65, 0.72, 10.31], [11.36, -0.01, 12.4], [12.61, 0.74, 14.47], [11.36, 1.46, 16.55], [11.37, 0.0, 18.6], [12.63, 0.73, 20.66], [11.37, 1.46, 22.71], [13.9, 1.46, 2.06], [15.16, 0.74, 4.12], [13.89, 0.01, 6.17], [13.89, 1.47, 8.25], [15.16, 0.74, 10.32], [13.86, 0.02, 12.4], [15.12, 0.76, 14.51], [13.88, 1.47, 16.55], [13.9, 0.0, 18.6], [15.16, 0.74, 20.66], [13.9, 1.46, 22.71], [2.51, -0.72, 11.34]], "top_of_the_easiest_route_A": [[1.26, 0.0, 0.0], [3.79, 0.0, 0.0], [5.06, 2.19, 0.0], [5.06, -2.19, 0.0], [6.32, 0.0, 0.0], [7.58, 2.19, 0.0], [7.58, -2.19, 0.0], [8.85, 0.0, 0.0], [10.11, 2.19, 0.0], [10.11, -2.19, 0.0], [11.38, 0.0, 0.0], [13.91, 0.0, 0.0], [1.26, 1.44, 2.06], [2.51, 0.69, 4.11], [1.23, -0.05, 6.16], [1.24, 1.39, 8.26], [2.54, 0.66, 10.35], [1.27, 0.13, 12.44], [2.42, 0.88, 14.65], [1.21, 1.57, 16.61], [1.26, 0.07, 18.62], [2.52, 0.78, 20.67], [1.26, 1.48, 22.72], [3.79, 1.43, 2.05], [5.05, 0.69, 4.11], [3.78, -0.06, 6.14], [3.78, 1.38, 8.24], [5.01, 0.66, 10.35], [3.77, 0.49, 12.82], [5.13, 0.88, 14.65], [3.78, 1.56, 16.6], [3.78, 0.07, 18.63], [5.05, 0.78, 20.67], [3.79, 1.49, 22.72], [5.05, 3.62, 2.06], [6.31, 2.88, 4.12], [5.05, 2.11, 6.18], [5.05, 3.54, 8.23], [6.33, 2.86, 10.31], [5.1, 2.4, 12.4], [6.34, 3.04, 14.48], [5.05, 3.73, 16.52], [5.05, 2.26, 18.62], [6.32, 2.97, 20.66], [5.05, 3.67, 22.72], [5.06, -0.75, 2.05], [6.32, -1.49, 4.11], [5.05, -2.24, 6.13], [5.06, -0.78, 8.16], [6.29, -1.5, 10.3], [5.0, -2.07, 12.36], [6.28, -1.35, 14.48], [5.04, -0.65, 16.58], [5.04, -2.13, 18.61], [6.3, -1.41, 20.67], [5.05, -0.71, 22.72], [6.32, 1.44, 2.06], [7.59, 0.7, 4.12], [6.33, -0.05, 6.16], [6.31, 1.39, 8.26], [7.55, 0.69, 10.33], [6.27, 0.13, 12.44], [7.59, 0.85, 14.49], [6.35, 1.58, 16.6], [6.31, 0.07, 18.62], [7.58, 0.78, 20.66], [6.32, 1.48, 22.72], [7.58, 3.63, 2.06], [8.83, 2.88, 4.11], [7.58, 2.14, 6.19], [7.57, 3.6, 8.25], [8.85, 2.88, 10.3], [7.59, 2.31, 12.4], [8.85, 3.03, 14.48], [7.59, 3.75, 16.54], [7.6, 2.27, 18.62], [8.85, 2.97, 20.67], [7.58, 3.67, 22.72], [7.58, -0.75, 2.06], [8.84, -1.5, 4.12], [7.57, -2.24, 6.19], [7.57, -0.78, 8.25], [8.8, -1.52, 10.31], [7.53, -2.08, 12.4], [8.8, -1.34, 14.48], [7.56, -0.63, 16.54], [7.55, -2.11, 18.62], [8.84, -1.41, 20.66], [7.58, -0.7, 22.71], [8.85, 1.44, 2.06], [10.1, 0.69, 4.1], [8.85, -0.06, 6.18], [8.85, 1.4, 8.24], [10.06, 0.61, 10.29], [8.8, 0.13, 12.4], [10.11, 0.83, 14.45], [8.86, 1.55, 16.54], [8.84, 0.07, 18.59], [10.1, 0.77, 20.66], [8.85, 1.48, 22.72], [10.11, 3.63, 2.05], [11.37, 2.88, 4.09], [10.09, 2.13, 6.13], [10.07, 3.6, 8.16], [11.36, 2.59, 9.92], [10.12, 2.31, 12.36], [11.36, 3.04, 14.51], [10.1, 3.73, 16.58], [10.11, 2.25, 18.61], [11.37, 2.96, 20.67], [10.11, 3.67, 22.72], [10.11, -0.75, 2.06], [11.37, -1.52, 4.09], [10.1, -2.27, 6.18], [10.09, -0.84, 8.23], [11.36, -1.52, 10.31], [10.02, -1.98, 12.4], [11.36, -1.39, 14.46], [10.1, -0.65, 16.52], [10.1, -2.12, 18.62], [11.37, -1.41, 20.66], [10.11, -0.71, 22.72], [11.37, 1.44, 2.05], [12.63, 0.69, 4.1], [11.37, -0.11, 6.1], [11.36, 1.27, 8.05], [12.65, 0.61, 10.29], [11.36, 0.11, 12.38], [12.62, 0.83, 14.45], [11.36, 1.54, 16.53], [11.37, 0.06, 18.59], [12.63, 0.77, 20.66], [11.37, 1.48, 22.71], [13.9, 1.44, 2.06], [15.15, 0.7, 4.12], [13.88, -0.06, 6.18], [13.88, 1.4, 8.24], [15.17, 0.7, 10.33], [13.92, 0.13, 12.4], [15.13, 0.85, 14.49], [13.87, 1.55, 16.54], [13.9, 0.07, 18.6], [15.16, 0.78, 20.66], [13.9, 1.48, 22.71], [3.77, -0.69, 11.4]]}, "run_times": ["search for forms and paths on the learned potential PET-MAD, 9 runs (108 to 145 atoms): 2 to 397 s each on 8 vCPUs (AMD EPYC, Intel Xeon).", "search for forms and paths on the learned potential PET-MAD (145 atoms): 355 s on 16 vCPUs (AMD EPYC).", "force constants on the learned potential PET-MAD, from which DFT's optimiser starts, 5 runs (144 to 145 atoms): 46 to 100 s each on 8 vCPUs (AMD EPYC, Intel Xeon).", "r²SCAN relaxations of forms, paths and saddles in the DFT code, 5 runs (144 to 145 atoms): 10 to 28 s each on one H100.", "r²SCAN single point, with a search for lower electronic states, in the DFT code, 9 runs (108 to 145 atoms): 35 to 54 s each on one H100.", "PBEsol stresses of the perfect crystal, for its lattice, in the DFT code (1 atoms): 4 s on 16 vCPUs (AMD EPYC).", "PBEsol single point, with a search for lower electronic states, in the DFT code, 4 runs (144 to 145 atoms): 23 to 28 s each on one H100.", "RPBE stresses of the perfect crystal, for its lattice, in the DFT code (1 atoms): 5 s on 16 vCPUs (AMD EPYC).", "RPBE single point, with a search for lower electronic states, in the DFT code, 4 runs (144 to 145 atoms): 24 to 29 s each on one H100.", "r²SCAN single point, with a search for lower electronic states, in the DFT code, 2 runs (108 to 144 atoms): 371 to 880 s each on 16 vCPUs (AMD EPYC).", "PBEsol single point, with a search for lower electronic states, in the DFT code (144 atoms): 567 s on 16 vCPUs (AMD EPYC).", "RPBE single point, with a search for lower electronic states, in the DFT code (144 atoms): 441 s on 16 vCPUs (AMD EPYC).", "r²SCAN relaxations of forms, paths and saddles in the DFT code, 3 runs (108 to 109 atoms): 324 to 870 s each on 8 vCPUs (AMD EPYC 9755, Intel Xeon).", "PBEsol single point, with a search for lower electronic states, in the DFT code, 4 runs (108 to 109 atoms): 311 to 765 s each on 8 vCPUs (AMD EPYC, AMD EPYC 9755).", "RPBE single point, with a search for lower electronic states, in the DFT code, 4 runs (108 to 109 atoms): 339 to 686 s each on 8 vCPUs (AMD EPYC, AMD EPYC 9755)."]}